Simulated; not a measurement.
{"reaction": "AlH(CH3)2 + SiF2 → AlH(SiF2CH3)(CH3)", "what": "Insertion in the gas: SiF2 inserts into the Al–CH3 bond.", "about": "One reaction of two uncharged molecules in the gas. The first is a precursor for atomic layer or chemical vapour deposition, a fragment of one or the product of its earlier exchanges, and the other a co-reactant, etchant, by-product or radical that it may meet. Such reactions run where doses overlap, and are only analogues of those on a surface. The reaction was listed by rule, so the same pair may react faster in another way, and its molecules may never have been made. Each is taken as a monomer, though some, such as BH3 and many of Al's, dimerise. Formulas show which atoms are joined, and no multiple bonds.", "method": {"program": "PySCF 2.15.1, in Gaussian basis sets with density fitting. Elements beyond Kr have scalar-relativistic core potentials, and lighter ones no relativity.", "search": "The learned potential OrbMol-v2 searched each molecule's shapes, conformers and spins. It sought the path from random guesses with the bonds half made, and by drawing the free molecules together, and followed each saddle down on both sides. Isomers of one complex are taken to interconvert freely.", "structures": "The lowest few forms of each molecule and the lowest path's saddles were relaxed in ωB97X-D3(BJ), in def2-TZVP with def2-SVP on C and H. So were that path's intermediates, and the reactants' complex and the deepest one where the potential binds them by over 34 kJ/mol, in one whole spin. That functional also gave the harmonic vibrations (by finite differences), the dipoles, the Mayer bond orders and the Hirshfeld charges, whose free atoms are spherical, spin-restricted Hartree–Fock ones.", "energies": "Single points on those structures in def2-TZVPD, with no counterpoise correction. ωB97M-V is the main method, and each molecule has the spin that is lowest in it. Open shells are unrestricted, and so is a singlet saddle, pair's complex or molecule with a partly filled d shell, where ωB97X-D3(BJ) finds that lower. Those states were tested for stability only in that functional, from which the others start. The d⁰ molecules of Cr, Ru and Os were tested too, unless a doubt says otherwise, but are taken as open shells only where all four functionals prefer that by 8 kJ/mol or more, since exact exchange favours it. Other singlet molecules are restricted and untested. r²SCAN has no exact exchange, and usually puts barriers too low. Spin–orbit coupling is left out, but for the levels of free O, OH and halogen atoms, which are from separate first-order PBE0 runs in our DFT code.", "CCSD(T)": "On restricted Hartree–Fock orbitals with a frozen core, in def2-TZVPP, plus MP2's change on going to def2-QZVPP. It isn't extrapolated to a complete basis. Transition metals' outer s and p shells, and the d shells of Ga to Br and In to I, are correlated in these valence bases with no counterpoise correction, which overbinds their saddles and complexes (by up to 26 kJ/mol, or 39%, in a few tests in MP2).", "thermal_terms": "Ideal gases at 1 bar, of rigid rotors with unscaled harmonic vibrations, each in one conformer. The entropy of modes under about 100 cm⁻¹ is damped by Grimme's formula. All the methods share these terms.", "rates": "Transition-state theory from the free reactants over each saddle, with Eckart's tunnelling. That is in series with their meeting, as hard spheres 5 Å across, and with the products' parting, by detailed balance with such a meeting (or for a single product, with its falling apart at kT/h). They're forward rates, in the limit of high pressure, with any complex in a steady state. An error of 10 kJ/mol changes one eightfold at 300 °C. The shared entropies' error can be tenfold too, and isn't in the spread."}, "known_errors": ["Against measurements on small molecules, ωB97M-V missed three of our five marks. Its reaction enthalpies are off by 7 kJ/mol on average (8%) in 27 cases with no transition metal, which passed, and by 20 (24%) in 14 with one, which missed. Its 16 rates of abstraction are off threefold on average, which passed. Its 12 other rates are off twentyfold, and their changes between like cases by 106%, which missed. The worst are its only two of transition metals: Ti(NMe2)4 with NH3 is ten million times too slow, for no known reason, and Fe(CO)4 with H2, which changes spin, 20,000 times too fast. Its 20 activation energies are off by 7 kJ/mol (42%), which missed. In that order CCSD(T), which lacks that Ti case, is off by 6%, 16%, elevenfold, eightfold and 21%. Four more cases have no calculated rate. Nearly all the rates are of silanes and germanes, and none is of Mo, W, Ru, Rh or Ir, nor of an exchange between centres, a silylation, an addition to an oxo or a transfer of O.", "In 47 random cases with a rate, most of them small, a separate search from other random starts gave one over ten times higher in 1 (2%), by 300,000 times, and over ten times lower in 2.", "DFT refines only the potential's lowest saddle for a stage, unless that fails. "], "molecules": {"AlH(CH3)2": {"spin": "singlet", "reacting_bonds": ["Al–C 1.95 Å, order 1.06"], "charges_e": ["Al +0.55"], "dipole_D": 0.75, "symmetry_number": 2}, "SiF2": {"spin": "singlet", "dipole_D": 1.09, "symmetry_number": 2}, "AlH(SiF2CH3)(CH3)": {"spin": "singlet", "reacting_bonds": ["Al–Si 2.46 Å, order 0.89", "Si–C 1.85 Å, order 1.12"], "charges_e": ["Al +0.47", "Si +0.34"], "dipole_D": 1.86, "symmetry_number": 1}}, "the_parted_bond_in_the_product": "Al–C 3.74 Å, order 0.00", "reaction_enthalpy_at_298_K_kJ_mol": {"ωB97M-V": -113.8, "PW6B95-D3(BJ)": -129.9, "PBE0-D3(BJ)": -146.9, "r²SCAN-D4": -147.2, "CCSD(T)": -129.8, "range": "33.4 kJ/mol, 25% of their mean size", "signs": "agree"}, "of_which_zero_point_kJ_mol": 10.1, "reaction_entropy_at_298_K_J_mol_K": -149.4, "ωB97M-V_reaction_free_energy_at_1_bar_kJ_mol": {"100 °C": -57.7, "200 °C": -42.4, "300 °C": -27.2, "400 °C": -12.1}, "paths": [{"whole_spin": "singlet", "tries": 64, "path": "The lowest found. A lower one may exist.", "stages": [{"no_saddle_in_DFT": "On the potential the free reactants can fall together into the product with no barrier. ωB97X-D3(BJ) single points at 24 places on that approach, from +2 to -162 kJ/mol over those molecules in their lowest spins, rise by 6 kJ/mol, so there may be a barrier of up to about that, but a search from their top found no saddle of this reaction."}], "lowest_complexes_found": [{"what": "the reactants' complex", "enthalpy_over_the_free_reactants_at_298_K_kJ_mol": {"ωB97M-V": -92.4, "PW6B95-D3(BJ)": -102.5, "PBE0-D3(BJ)": -104.0, "r²SCAN-D4": -109.7, "range": "17.3 kJ/mol, 17% of their mean size", "signs": "agree"}, "entropy_at_298_K_J_mol_K": -166.1, "parting": ["Al–C 1.94 Å, order 1.11"], "forming": ["Al–Si 2.75 Å, order 0.23", "Si–C 3.95 Å, order 0.00"], "other_bonds_between_the_two": ["Al–F 1.85 Å, order 0.53", "H–Si 1.73 Å, order 0.52"], "charge_on_the_first_reactants_atoms_e": 0.08}]}], "rates": {"no_saddle": "The methods enter only by the reaction's free energy, so their agreement says nothing of the rate's error.", "°C": [100, 200, 300, 400], "log10_rate_constant_cm3_per_molecule_and_s": {"hard spheres": [-9.4, -9.3, -9.3, -9.3]}, "ωB97M-V_log10_chance_per_collision": [0.0, 0.0, 0.0, 0.0], "ωB97M-V_limited_at_300_°C_by": "the reactants' meeting, so this is only a ceiling, and the need to line up can make the real rate far lower"}, "doubts": ["A single product has to lose its energy in collisions, so at a reactor's low pressure the rate can be far lower, or the product may fall apart in another way.", "Some of these results are doubtful; see the notes after them."], "notes_on_the_results": {"doubts": ["A stage of the singlet path has no saddle in DFT, and its rate takes that stage to be no bottleneck."]}, "run_times": ["search over shapes, conformers and spins, with the learned potential OrbMol-v2, 3 runs (3 to 13 atoms): 10 to 32 s each on 4 vCPUs (AMD EPYC).", "ωB97X-D3(BJ) relaxations and vibrations, and single points in four functionals, in PySCF, 2 runs (3 to 10 atoms): 40 to 106 s each on 4 vCPUs (AMD EPYC).", "ωB97X-D3(BJ) relaxations and vibrations, and single points in four functionals, in PySCF (13 atoms): 524 s on 8 vCPUs (Intel Xeon).", "search for a reaction's path, with the learned potential OrbMol-v2 (13 atoms): 305 s on 16 vCPUs (AMD EPYC).", "ωB97X-D3(BJ) single points along a path, and a saddle search from its top, in PySCF (13 atoms): 943 s on 8 vCPUs (AMD EPYC).", "ωB97X-D3(BJ) relaxation of a complex, its vibrations, and single points in four functionals, in PySCF (13 atoms): 280 s on 8 vCPUs (AMD EPYC).", "CCSD(T) in a triple-zeta basis, and MP2 in that and a quadruple-zeta one, in PySCF, 2 runs (3 to 10 atoms): 43 to 158 s each on 4 vCPUs (AMD EPYC).", "CCSD(T) in a triple-zeta basis, and MP2 in that and a quadruple-zeta one, in PySCF (13 atoms): 766 s on 16 vCPUs (AMD EPYC)."]}